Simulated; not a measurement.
{"series": "Clusters of 4 atoms on Ru(0001)", "what_changes": "the metal", "about": "These values are gathered from the members' own records, and the series may have further members that aren't given here. A pair of members is compared in the methods that have both. The methods disagree on it if two put it in opposite orders, each by more than any stated margin, and it's otherwise too close to tell if one is within that margin. Signs are counted likewise. A percentage is null where the mean size is within the margin. Agreement between methods doesn't show that they're right.", "quantities": [{"quantity": "heaped less flat, for the whole cluster (positive if flat is lower), in eV", "methods_and_checks": ["Slab DFT in our DFT code, on the lowest flat and heaped clusters that a search with learned potentials and DFT found. Each semilocal method relaxed those, and any hybrid's or VASP's values are single points. A positive binding is a gain. One that breaks or much stretches a bond of the slab counts as reacted, and is used only where no other was found, or where most clusters react. A cluster is heaped if an atom sits on top of others, or stands over 1.2 Å above one and clearly further from the slab, so an upright one counts. Any other is called flat, and can be tilted, puckered or even three-dimensional. Either may be a saddle. This method missed our own marks against measurements. In r²SCAN+rVV10, dimers' binding on metals had a median error of 47% (0.09 eV; always guessing the measured median gives 34%), too strong in 6 of 14, with the right sign in 10 of 11 changes over 0.1 eV. Lone atoms' binding, nearly all on metals, had a median error of 26% (0.53 eV; always guessing the measured median gives 15%), too strong in 21 of 26, with the right sign in 48 of 62 changes over 0.1 eV. Whether the flat cluster of six is the lower gave the observed wetting in 50 of 59 pairs, and wrongly said 'wets' in 9 and 'does not wet' in 0, while guessing that metals alone are wetted gets 50. No nitride, silica or passivated face was among these. The search can miss a form's lowest cluster, and the slab, its mesh or a sheet's cell can be too small. A search of twice the effort from another seed, on 25 random pairs whose surface mostly stays intact, ended over 0.1 eV lower for 8 of 129 structures and as much higher for 1 (by at most 1.2 eV, or 11% of that one's binding against free atoms). It found 6 forms that the first hadn't, and missed 3. With a denser mesh (and a metal one layer thicker) or a wider sheet, the binding per atom of 12 clusters of four against free atoms moved by at most 0.09 eV (2%). Heaped less flat moved by at most 0.11 eV (10% of its mean size), but for one case whose new search missed the lowest heap, by 2.0 eV."], "members": [{"member": "Ag", "note": "Its own record lists doubts.", "r²SCAN+rVV10": 0.95, "RPBE": 0.59, "PBEsol": 0.88}, {"member": "Al", "note": "Its own record lists doubts.", "r²SCAN+rVV10": 1.71, "RPBE": 1.33, "PBEsol": 1.63}, {"member": "Au", "note": "Its own record lists doubts.", "r²SCAN+rVV10": 0.75, "RPBE": 0.49, "PBEsol": 0.67}, {"member": "Bi", "note": "Its own record lists doubts.", "r²SCAN+rVV10": 3.68, "RPBE": 3.07, "PBEsol": 3.4}, {"member": "Co", "note": "Its own record lists doubts.", "r²SCAN+rVV10": 1.24, "RPBE": 0.91}, {"member": "Cu", "note": "Its own record lists doubts.", "r²SCAN+rVV10": 1.08, "RPBE": 0.78, "PBEsol": 1.06}, {"member": "Fe", "note": "Its own record lists doubts.", "r²SCAN+rVV10": 1.54, "RPBE": 1.08}, {"member": "In", "note": "Its own record lists doubts.", "r²SCAN+rVV10": 1.18, "RPBE": 0.81, "PBEsol": 1.15}, {"member": "Ir", "note": "Its own record lists doubts.", "r²SCAN+rVV10": 1.19, "RPBE": 0.89, "PBEsol": 1.12}, {"member": "Mg", "note": "Its own record lists doubts.", "r²SCAN+rVV10": 1.67, "RPBE": 1.27, "PBEsol": 1.59}, {"member": "Mn", "r²SCAN+rVV10": 1.88, "RPBE": 1.52, "PBEsol": 1.76}, {"member": "Mo", "r²SCAN+rVV10": 1.09, "RPBE": 0.83, "PBEsol": 1.08}, {"member": "Nb", "note": "Its own record lists doubts.", "r²SCAN+rVV10": 1.93, "RPBE": 1.55, "PBEsol": 1.66}, {"member": "Ni", "note": "Its own record lists doubts.", "r²SCAN+rVV10": 1.04, "RPBE": 1.05}, {"member": "Pd", "note": "Its own record lists doubts.", "r²SCAN+rVV10": 1.65, "RPBE": 1.31, "PBEsol": 1.61}, {"member": "Pt", "note": "Its own record lists doubts.", "r²SCAN+rVV10": 1.21, "RPBE": 0.92, "PBEsol": 1.14}, {"member": "Rh", "note": "Its own record lists doubts.", "r²SCAN+rVV10": 1.55, "RPBE": 1.24, "PBEsol": 1.54}, {"member": "Ru", "note": "Its own record lists doubts.", "r²SCAN+rVV10": 1.67, "RPBE": 1.29, "PBEsol": 1.63}, {"member": "Sb", "note": "Its own record lists doubts.", "r²SCAN+rVV10": 3.45, "RPBE": 2.93, "PBEsol": 3.23}, {"member": "Sn", "note": "Its own record lists doubts.", "r²SCAN+rVV10": 1.47, "RPBE": 1.19, "PBEsol": 1.43}, {"member": "Ta", "r²SCAN+rVV10": 2.02, "RPBE": 1.61, "PBEsol": 1.78}, {"member": "Ti", "r²SCAN+rVV10": 3.48, "RPBE": 3.24, "PBEsol": 3.74}, {"member": "W", "r²SCAN+rVV10": 0.6, "RPBE": 0.32, "PBEsol": 0.65}, {"member": "Zn", "note": "Its own record lists doubts.", "r²SCAN+rVV10": 1.06, "RPBE": 0.75, "PBEsol": 0.98}], "agreement": {"margin": 0.05, "RPBE against r²SCAN+rVV10": {"on_each_member's_sign": {"agree": 24, "disagree": 0}, "on_each_pair's_order": {"agree": 244, "disagree": 6, "too_close_to_tell": 26}, "mean_difference": -0.338, "mean_absolute_difference_as_percent_of_the_mean_size": 20.8, "mean_absolute_difference_in_changes_between_members_as_percent_of_their_mean_size": 13.8}, "PBEsol against r²SCAN+rVV10": {"on_each_member's_sign": {"agree": 21, "disagree": 0}, "on_each_pair's_order": {"agree": 188, "disagree": 1, "too_close_to_tell": 21}, "mean_difference": -0.0733, "mean_absolute_difference_as_percent_of_the_mean_size": 6.1, "mean_absolute_difference_in_changes_between_members_as_percent_of_their_mean_size": 13.4}}}, {"quantity": "binding per atom, against lone adatoms, in eV", "methods_and_checks": ["Slab DFT in our DFT code, on the lowest flat and heaped clusters that a search with learned potentials and DFT found. Each semilocal method relaxed those, and any hybrid's or VASP's values are single points. A positive binding is a gain. One that breaks or much stretches a bond of the slab counts as reacted, and is used only where no other was found, or where most clusters react. A cluster is heaped if an atom sits on top of others, or stands over 1.2 Å above one and clearly further from the slab, so an upright one counts. Any other is called flat, and can be tilted, puckered or even three-dimensional. Either may be a saddle. This method missed our own marks against measurements. In r²SCAN+rVV10, dimers' binding on metals had a median error of 47% (0.09 eV; always guessing the measured median gives 34%), too strong in 6 of 14, with the right sign in 10 of 11 changes over 0.1 eV. Lone atoms' binding, nearly all on metals, had a median error of 26% (0.53 eV; always guessing the measured median gives 15%), too strong in 21 of 26, with the right sign in 48 of 62 changes over 0.1 eV. Whether the flat cluster of six is the lower gave the observed wetting in 50 of 59 pairs, and wrongly said 'wets' in 9 and 'does not wet' in 0, while guessing that metals alone are wetted gets 50. No nitride, silica or passivated face was among these. The search can miss a form's lowest cluster, and the slab, its mesh or a sheet's cell can be too small. A search of twice the effort from another seed, on 25 random pairs whose surface mostly stays intact, ended over 0.1 eV lower for 8 of 129 structures and as much higher for 1 (by at most 1.2 eV, or 11% of that one's binding against free atoms). It found 6 forms that the first hadn't, and missed 3. With a denser mesh (and a metal one layer thicker) or a wider sheet, the binding per atom of 12 clusters of four against free atoms moved by at most 0.09 eV (2%). Heaped less flat moved by at most 0.11 eV (10% of its mean size), but for one case whose new search missed the lowest heap, by 2.0 eV."], "members": [{"member": "Ag", "note": "Its own record lists doubts.", "r²SCAN+rVV10": 0.14, "RPBE": 0.03, "PBEsol": 0.15}, {"member": "Al", "note": "Its own record lists doubts.", "r²SCAN+rVV10": 0.15, "RPBE": 0.16, "PBEsol": 0.17}, {"member": "Au", "note": "Its own record lists doubts.", "r²SCAN+rVV10": 0.12, "RPBE": 0.0, "PBEsol": 0.14}, {"member": "Bi", "note": "Its own record lists doubts.", "r²SCAN+rVV10": 0.05, "RPBE": 0.03, "PBEsol": 0.06}, {"member": "Co", "note": "Its own record lists doubts.", "r²SCAN+rVV10": 0.32, "RPBE": 0.26}, {"member": "Cu", "note": "Its own record lists doubts.", "r²SCAN+rVV10": 0.25, "RPBE": 0.16, "PBEsol": 0.25}, {"member": "Fe", "note": "Its own record lists doubts.", "r²SCAN+rVV10": 0.14, "RPBE": 0.13}, {"member": "In", "note": "Its own record lists doubts.", "r²SCAN+rVV10": 0.11, "RPBE": 0.04, "PBEsol": 0.11}, {"member": "Ir", "note": "Its own record lists doubts.", "r²SCAN+rVV10": 0.45, "RPBE": 0.35, "PBEsol": 0.5}, {"member": "Mg", "note": "Its own record lists doubts.", "r²SCAN+rVV10": -0.11, "RPBE": -0.07, "PBEsol": -0.12}, {"member": "Mn", "r²SCAN+rVV10": 0.06, "RPBE": 0.11, "PBEsol": 0.17}, {"member": "Mo", "r²SCAN+rVV10": -0.01, "RPBE": 0.01, "PBEsol": 0.07}, {"member": "Nb", "note": "Its own record lists doubts.", "r²SCAN+rVV10": -0.16, "RPBE": -0.13, "PBEsol": -0.12}, {"member": "Ni", "note": "Its own record lists doubts.", "r²SCAN+rVV10": 0.29, "RPBE": 0.22}, {"member": "Pd", "note": "Its own record lists doubts.", "r²SCAN+rVV10": 0.26, "RPBE": 0.16, "PBEsol": 0.28}, {"member": "Pt", "note": "Its own record lists doubts.", "r²SCAN+rVV10": 0.28, "RPBE": 0.17, "PBEsol": 0.32}, {"member": "Rh", "note": "Its own record lists doubts.", "r²SCAN+rVV10": 0.34, "RPBE": 0.26, "PBEsol": 0.4}, {"member": "Ru", "note": "Its own record lists doubts.", "r²SCAN+rVV10": 0.37, "RPBE": 0.32, "PBEsol": 0.46}, {"member": "Sb", "note": "Its own record lists doubts.", "r²SCAN+rVV10": 0.02, "RPBE": 0.01, "PBEsol": 0.05}, {"member": "Sn", "note": "Its own record lists doubts.", "r²SCAN+rVV10": 0.16, "RPBE": 0.13, "PBEsol": 0.19}, {"member": "Ta", "r²SCAN+rVV10": -0.12, "RPBE": -0.12, "PBEsol": -0.11}, {"member": "Ti", "r²SCAN+rVV10": -0.12, "RPBE": -0.09, "PBEsol": -0.11}, {"member": "W", "r²SCAN+rVV10": 0.0, "RPBE": -0.02, "PBEsol": 0.06}, {"member": "Zn", "note": "Its own record lists doubts.", "r²SCAN+rVV10": 0.07, "RPBE": 0.01, "PBEsol": 0.06}], "agreement": {"margin": 0.04, "RPBE against r²SCAN+rVV10": {"on_each_member's_sign": {"agree": 16, "disagree": 0, "too_close_to_tell": 8}, "on_each_pair's_order": {"agree": 206, "disagree": 3, "too_close_to_tell": 67}, "mean_difference": -0.0387, "mean_absolute_difference_as_percent_of_the_mean_size": 31.5, "mean_absolute_difference_in_changes_between_members_as_percent_of_their_mean_size": 31.8}, "PBEsol against r²SCAN+rVV10": {"on_each_member's_sign": {"agree": 18, "disagree": 0, "too_close_to_tell": 3}, "on_each_pair's_order": {"agree": 170, "disagree": 1, "too_close_to_tell": 39}, "mean_difference": 0.0319, "mean_absolute_difference_as_percent_of_the_mean_size": 21.2, "mean_absolute_difference_in_changes_between_members_as_percent_of_their_mean_size": 18.7}}}, {"quantity": "energy per atom over the bulk metal, in eV", "methods_and_checks": ["Slab DFT in our DFT code, on the lowest flat and heaped clusters that a search with learned potentials and DFT found. Each semilocal method relaxed those, and any hybrid's or VASP's values are single points. A positive binding is a gain. One that breaks or much stretches a bond of the slab counts as reacted, and is used only where no other was found, or where most clusters react. A cluster is heaped if an atom sits on top of others, or stands over 1.2 Å above one and clearly further from the slab, so an upright one counts. Any other is called flat, and can be tilted, puckered or even three-dimensional. Either may be a saddle. This method missed our own marks against measurements. In r²SCAN+rVV10, dimers' binding on metals had a median error of 47% (0.09 eV; always guessing the measured median gives 34%), too strong in 6 of 14, with the right sign in 10 of 11 changes over 0.1 eV. Lone atoms' binding, nearly all on metals, had a median error of 26% (0.53 eV; always guessing the measured median gives 15%), too strong in 21 of 26, with the right sign in 48 of 62 changes over 0.1 eV. Whether the flat cluster of six is the lower gave the observed wetting in 50 of 59 pairs, and wrongly said 'wets' in 9 and 'does not wet' in 0, while guessing that metals alone are wetted gets 50. No nitride, silica or passivated face was among these. The search can miss a form's lowest cluster, and the slab, its mesh or a sheet's cell can be too small. A search of twice the effort from another seed, on 25 random pairs whose surface mostly stays intact, ended over 0.1 eV lower for 8 of 129 structures and as much higher for 1 (by at most 1.2 eV, or 11% of that one's binding against free atoms). It found 6 forms that the first hadn't, and missed 3. With a denser mesh (and a metal one layer thicker) or a wider sheet, the binding per atom of 12 clusters of four against free atoms moved by at most 0.09 eV (2%). Heaped less flat moved by at most 0.11 eV (10% of its mean size), but for one case whose new search missed the lowest heap, by 2.0 eV."], "members": [{"member": "Ag", "note": "Its own record lists doubts.", "r²SCAN+rVV10": 0.02, "RPBE": -0.16, "PBEsol": -0.01}, {"member": "Al", "note": "Its own record lists doubts.", "r²SCAN+rVV10": -0.92, "RPBE": -0.74, "PBEsol": -0.86}, {"member": "Au", "note": "Its own record lists doubts.", "r²SCAN+rVV10": -0.06, "RPBE": -0.29, "PBEsol": -0.08}, {"member": "Co", "note": "Its own record lists doubts.", "r²SCAN+rVV10": 0.55, "RPBE": 0.55}, {"member": "Cu", "note": "Its own record lists doubts.", "r²SCAN+rVV10": 0.24, "RPBE": 0.09, "PBEsol": 0.21}, {"member": "Fe", "note": "Its own record lists doubts.", "r²SCAN+rVV10": 0.38, "RPBE": 0.4}, {"member": "Ir", "note": "Its own record lists doubts.", "r²SCAN+rVV10": 0.99, "RPBE": 0.75, "PBEsol": 1.0}, {"member": "Mg", "note": "Its own record lists doubts.", "r²SCAN+rVV10": -0.77, "RPBE": -0.57, "PBEsol": -0.76}, {"member": "Mo", "r²SCAN+rVV10": 0.95, "RPBE": 0.85, "PBEsol": 0.95}, {"member": "Nb", "note": "Its own record lists doubts.", "r²SCAN+rVV10": 0.06, "RPBE": 0.13, "PBEsol": 0.17}, {"member": "Ni", "note": "Its own record lists doubts.", "r²SCAN+rVV10": 0.51, "RPBE": 0.31}, {"member": "Pd", "note": "Its own record lists doubts.", "r²SCAN+rVV10": 0.07, "RPBE": -0.13, "PBEsol": 0.05}, {"member": "Pt", "note": "Its own record lists doubts.", "r²SCAN+rVV10": 0.25, "RPBE": 0.02, "PBEsol": 0.26}, {"member": "Rh", "note": "Its own record lists doubts.", "r²SCAN+rVV10": 0.54, "RPBE": 0.35, "PBEsol": 0.56}, {"member": "Ru", "note": "Its own record lists doubts.", "r²SCAN+rVV10": 1.03, "RPBE": 0.87, "PBEsol": 1.06}, {"member": "Ta", "r²SCAN+rVV10": 0.37, "RPBE": 0.38, "PBEsol": 0.41}, {"member": "Ti", "r²SCAN+rVV10": -0.88, "RPBE": -0.71, "PBEsol": -0.8}, {"member": "W", "r²SCAN+rVV10": 1.52, "RPBE": 1.36, "PBEsol": 1.43}, {"member": "Zn", "note": "Its own record lists doubts.", "r²SCAN+rVV10": -0.45, "RPBE": -0.5, "PBEsol": -0.45}], "agreement": {"margin": 0.04, "RPBE against r²SCAN+rVV10": {"on_each_member's_sign": {"agree": 16, "disagree": 1, "too_close_to_tell": 2}, "on_each_pair's_order": {"agree": 153, "disagree": 4, "too_close_to_tell": 14}, "mean_difference": -0.0758, "mean_absolute_difference_as_percent_of_the_mean_size": 25.9, "mean_absolute_difference_in_changes_between_members_as_percent_of_their_mean_size": 22.1}, "PBEsol against r²SCAN+rVV10": {"on_each_member's_sign": {"agree": 15, "disagree": 0, "too_close_to_tell": 1}, "on_each_pair's_order": {"agree": 112, "disagree": 0, "too_close_to_tell": 8}, "mean_difference": 0.0112, "mean_absolute_difference_as_percent_of_the_mean_size": 6.1, "mean_absolute_difference_in_changes_between_members_as_percent_of_their_mean_size": 6.4}}}]}